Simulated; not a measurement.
{"formula": "CsCu2TaS4", "space_group": "Ama2", "property": "Bader charges", "method": {"name": "r²SCAN+rVV10, with Bader's analysis of the density", "program": "our DFT code", "known_error": "In our tests on over 100 crystals, our DFT code's and VASP's mean charges of an element differed by 0.01 e in the median, and by about 0.3 e at most, in perchlorates, where our DFT code's match a calculation with all the electrons."}, "notes": ["Sites are numbered by element in the order of the structure's list, and are given only where an element's atoms differ by 0.05 e or more.", "A Bader charge is not an oxidation state: in a salt it's usually smaller, and in an alloy it also counts how the atoms share the space.", "Our own script averages the atoms' charges, and gives any maximum of the density on a bond between two like atoms of a non-metal or metalloid to those atoms.", "The values leave out spin–orbit coupling.", "The remaining notes are on the crystal's structure and ground state.", "r²SCAN+rVV10 puts Cu's and Ag's filled d levels too high, so such a compound's gap is typically 0.6 to 1.1 eV too narrow, and can close."], "structure": {"cell": {"a": 7.508, "b": 19.026, "c": 5.529}, "sites": [["Cs", "4b", 0.25, 0.1816, 0], ["Cu", "4a", 0, 0, 0.2734], ["Cu", "4b", 0.25, 0.3994, 0.2569], ["Ta", "4b", 0.25, 0.3934, 0.7569], ["S", "4b", 0.25, 0.2997, 0.5006], ["S", "4b", 0.25, 0.4944, 0.5219], ["S", "8c", 0.0034, 0.3982, 0.0019]], "relaxed_in": "r²SCAN+rVV10", "starting_structure": "a guess, made by putting other elements into another crystal's structure, and relaxing or resizing it with learned potentials"}, "values": {"mean_charges_e": {"Cs": 0.84, "Cu": 0.47, "Ta": 1.92, "S": -0.93}, "charges_of_unlike_sites_e": {"S1": -1.01, "S2": -0.87, "S3": -0.91}, "mean_basin_volumes_Å3": {"Cs": 37.1, "Cu": 13.7, "Ta": 13.7, "S": 29.8}}, "ground_state": {"method": "r²SCAN+rVV10", "program": "our DFT code", "energy_above_hull_meV_per_atom": 0, "magnetic_order": "none"}, "run_times": {"this_property": ["Our DFT code, r²SCAN+rVV10 single point with Bader charges (16 atoms, 135 k-points): 21 s on 16 vCPUs (Intel Xeon)."]}}